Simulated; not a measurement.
{"formula": "Y2Se2S", "space_group": "Cmcm", "property": "Seebeck coefficient against doping and temperature", "of": {"carriers": "electrons"}, "method": {"name": "Boltzmann equation at a constant relaxation time, on r²SCAN's bands with spin–orbit coupling", "program": "The DFT code and BoltzTraP2 26.3.1", "known_error": "In our tests on 18 doped crystals with gaps under 1 eV in r²SCAN, it missed 76 measured coefficients by 24 μV/K in the median, and nine in ten by under 100. Our checks add no k-points between the lines that a note describes, so a value can occasionally be off by several times what they show, above all where many bands cross near an edge, as in a supercell."}, "notes": ["Each mass is that of one parabolic band with as many electrons and the same conductivity or Seebeck coefficient. Those are of the electrons alone, and count the undoped crystal's own among them.", "The values without an axis are for grains of all orientations side by side.", "While one sign of carrier conducts, the coefficient depends on how the relaxation time changes with energy, and not on its length. The second set of values has scattering in proportion to the density of states, which in doped crystals missed measurements by more, nearly always falling short, and sometimes had the wrong sign.", "The highest power factor is sought among the dopings of 10¹⁷ to 10²¹ per cm³ that give the coefficient the carriers' own sign, and leave the Fermi level within 0.5 eV of the gap.", "Doping only moves the Fermi level in the static crystal's bands, which is crude at 10²¹ per cm³. Phonon drag and polarons are left out, and whether the crystal can be so doped or so heated isn't calculated."], "caution": "Some of these results are doubtful; see the notes after them.", "values": {"net_doping_per_cm3": [1e+18, 1e+19, 1e+20, 1e+21], "seebeck_coefficient_microvolt_per_K": {"300 K": [-425, -233, -79, null], "600 K": [-516, -320, -141, null], "900 K": [-507, -372, -186, null]}, "seebeck_coefficient_with_scattering_by_density_of_states_microvolt_per_K": {"300 K": [-380, -191, -52, null], "600 K": [-467, -272, -100, null], "900 K": [-472, -320, -138, null]}, "seebeck_coefficient_by_axis_microvolt_per_K": {"a": {"300 K": [-424, -232, -79, null], "600 K": [-515, -319, -142, null], "900 K": [-540, -374, -189, null]}, "b": {"300 K": [-427, -234, -81, null], "600 K": [-517, -321, -142, null], "900 K": [-525, -373, -186, null]}, "c": {"300 K": [-424, -232, -78, null], "600 K": [-514, -318, -139, null], "900 K": [-434, -368, -183, null]}}, "conductivity_over_relaxation_time_1e18_per_ohm_m_s": {"300 K": [0.048, 0.48, 4.6, null], "600 K": [0.047, 0.47, 4.5, null], "900 K": [0.05, 0.45, 4.4, null]}, "conductivity_over_relaxation_time_by_axis_1e18_per_ohm_m_s": {"a": {"300 K": [0.064, 0.63, 6.1, null], "600 K": [0.061, 0.61, 5.9, null], "900 K": [0.064, 0.59, 5.8, null]}, "b": {"300 K": [0.043, 0.43, 4.2, null], "600 K": [0.042, 0.42, 4.2, null], "900 K": [0.045, 0.41, 4.0, null]}, "c": {"300 K": [0.038, 0.38, 3.6, null], "600 K": [0.037, 0.37, 3.5, null], "900 K": [0.041, 0.35, 3.4, null]}}, "undoped_seebeck_coefficient_microvolt_per_K": {"600 K": -36, "900 K": -52}, "undoped_seebeck_coefficient_with_scattering_by_density_of_states_microvolt_per_K": {"600 K": -132, "900 K": -144}, "undoped_seebeck_coefficient_by_axis_microvolt_per_K": {"a": {"600 K": -393, "900 K": -308}, "b": {"600 K": -219, "900 K": -178}, "c": {"600 K": 345, "900 K": 232}}, "undoped_conductivity_over_relaxation_time_1e18_per_ohm_m_s": {"600 K": 0.00064, "900 K": 0.02}, "undoped_conductivity_over_relaxation_time_by_axis_1e18_per_ohm_m_s": {"a": {"600 K": 0.00061, "900 K": 0.02}, "b": {"600 K": 0.00049, "900 K": 0.016}, "c": {"600 K": 0.00081, "900 K": 0.025}}, "undoped_carriers_of_each_sign_per_cm3": {"600 K": 7100000000000000.0, "900 K": 2.4e+17}, "fermi_level_above_the_conduction_band_bottom_eV": {"300 K": [-0.06, 0.0, 0.13, null], "600 K": [-0.18, -0.06, 0.11, null], "900 K": [-0.32, -0.14, 0.08, null]}, "conductivity_mass_in_electron_masses": {"300 K": [0.58, 0.59, 0.61, null], "600 K": [0.6, 0.6, 0.62, null], "900 K": [0.62, 0.63, 0.64, null]}, "seebeck_mass_in_electron_masses": {"300 K": [0.59, 0.59, 0.59, null], "600 K": [0.59, 0.59, 0.6, null], "900 K": [0.6, 0.61, 0.61, null]}, "highest_power_factor_over_relaxation_time_1e10_W_per_m_K2_s": {"300 K": 3.3, "600 K": 9.0, "900 K": 16}, "doping_at_that_power_factor_per_cm3": {"300 K": 4e+19, "600 K": 1e+20, "900 K": 2e+20}, "seebeck_coefficient_at_that_power_factor_microvolt_per_K": {"300 K": -131, "600 K": -134, "900 K": -132}, "gap_of_these_bands_eV": 0.88}, "structure": {"cell": {"a": 3.969, "b": 13.076, "c": 9.535}, "sites": [["Y", "4a", 0, 0, 0], ["Y", "4c", 0, 0.2622, 0.25], ["Se", "8f", 0, 0.3521, 0.5669], ["S", "4c", 0, 0.9044, 0.25]], "relaxed_in": "r²SCAN", "starting_structure": "a guess, made by putting other elements into another crystal's structure, and relaxing or resizing it with learned potentials"}, "ground_state": {"method": "r²SCAN", "program": "dft", "energy_above_hull_meV_per_atom": 13, "magnetic_order": "none"}, "notes_on_the_results": {"notes": ["The undoped crystal's own electrons and holes change the coefficient by 10 μV/K or more up to 10¹⁸ per cm³ at 900 K, and the second set's often at heavier doping and lower temperature too. Those values hang on the gap, and on giving electrons and holes the same relaxation time. r²SCAN usually makes a gap too narrow. HSE06 gives these bands a gap of 1.27 eV.", "The bands have a gap of 0.88 eV, against a gap of 0.91 eV without spin–orbit coupling.", "Within 0.3 eV of their bottom, the conduction bands have minima at the zone-boundary point k = (0, 1, 0) (one valley). Here k is in the reciprocal axes of the conventional cell. Valleys with a barrier of under 15 meV between them count as one. Where two bands cross, the interpolation can make the crossing look like a valley.", "The sums count the calculated bands' states within 1.2 eV of the band edges, with BoltzTraP2's limit on the Fermi function's argument (fd._FD_XMAX) set to 60. For the second set, our script finds the mean squared velocity at each energy in bins of 0.005 meV, on up to eight randomly shifted k-meshes.", "BoltzTraP2 interpolated the bands from 711 k-points that symmetry leaves distinct, and misses further points near the edges by about 1 meV. The crystal's lattice planes lie up to 9.5 Å apart, so each k-point near a band edge was put on a line of 16 across the zone, at right angles to those planes. As a check, the sums were repeated with lines of half as many, and with a Fourier series that is smoother from one line to the next, each time with other random shifts. That changes the given tables of Seebeck coefficients and conductivities by 1% or less, with a coefficient's size taken as at least 86 μV/K and at most 500.", "The undoped values hang on the gap, and the coefficient above all on the assumption that electrons and holes have the same relaxation time. At 600 K they hold only for a perfect crystal, since a real one's defects can outnumber so few carriers. At 300 K so few carriers cross the gap that they aren't given.", "A null Seebeck coefficient at one doping is where the Fermi level would lie over 0.5 eV beyond the gap, which wasn't calculated.", "The remaining notes are on the crystal's structure and ground state.", "At its size, the gap in r²SCAN is typically 20 to 40% too narrow, by our tests, and can be under half the real one."]}, "run_times": {"this_property": ["r²SCAN+SOC single point with band energies, 3 runs (10 atoms, 96 k-points): from 11 s (bands at 42 k-points) to 28 s (bands at 48 k-points) on 16 vCPUs, summing to 63 s.", "r²SCAN+SOC single point with band energies, 3 runs (10 atoms, 96 k-points): from 63 s to 81 s (both of those: bands at 193 k-points) on 16 vCPUs (Intel Xeon), summing to 3.8 min.", "BoltzTraP2, band interpolation and Boltzmann transport, 3 runs (10 atoms, 7 bands): from 12 s to 17 s (both of those: 711 irreducible k-points) on 4 vCPUs (AMD EPYC), summing to 41 s.", "BoltzTraP2, band interpolation and search for valleys (10 atoms, 7 bands, 137 irreducible k-points): 2 s on 4 vCPUs (AMD EPYC).", "Together these used 80 vCPU-minutes."]}}